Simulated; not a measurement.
{"formula": "Y7PdBr12", "space_group": "R-3", "property": "band gap", "method": {"name": "HSE06, without phonons or spin–orbit coupling", "program": "dft", "known_error": "We have no test on such magnets, and in our tests on 44 magnetic insulators of 3d metals HSE06 missed the measured gap by 0.7 eV on average."}, "notes": ["Whether the gap is direct is judged in the zone of the magnetic cell, which is twice as large as the crystal's primitive cell and folds its bands.", "The remaining notes are on the crystal's structure and ground state.", "r²SCAN+rVV10 can choose the wrong magnetic order, or give one to a crystal that really has none."], "values": {"band_gap_eV": 0.52, "gap_type": "indirect", "least_direct_gap_eV": 0.61, "sizes_of_the_largest_moments_within_atomic_spheres_μB": {"Y": 0.28}}, "structure": {"cell": {"a": 14.602, "c": 9.871}, "sites": [["Y", "3a", 0, 0, 0], ["Y", "18f", 0.0455, 0.1672, 0.3423], ["Pd", "3b", 0, 0, 0.5], ["Br", "18f", 0.0208, 0.5873, 0.161], ["Br", "18f", 0.0509, 0.1849, 0.8449]], "relaxed_in": "r²SCAN+rVV10", "starting_structure": "a guess, made by putting other elements into a known structure and scaling its cell"}, "ground_state": {"method": "r²SCAN+rVV10", "program": "dft", "energy_above_hull_meV_per_atom": 23, "band_gap_eV": 0.24, "magnetic_order": "antiferromagnetic"}, "run_times": {"this_property": ["HSE06 single point with band energies, 3 runs (40 atoms, 4 k-points, spin-polarised): from 70 s (bands at 4 k-points) to 3.6 min (bands at 19 k-points) on 32 vCPUs (AMD EPYC), summing to 8.2 min.", "PBEsol+U single point (40 atoms, 4 k-points, spin-polarised): 11 s on 4 vCPUs (AMD EPYC).", "HSE06 single point (40 atoms, 4 k-points, spin-polarised): 35 s on 32 vCPUs (AMD EPYC).", "Together these used 4.7 vCPU-hours."]}}